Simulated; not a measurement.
{"material": "Im-3m Ta(111) on P-1 In₄Sn₃O₁₂(001)", "family": "metals on semiconductors and insulators", "design": {"substrate": "In4Sn3O12", "film": "Ta", "fit": 1}, "method": "One abrupt interface between two stoichiometric slabs in vacuum, at 0 K, with the film strained to the substrate. Indices are on the axes of each space group's standard setting. Each crystal was relaxed beforehand in r²SCAN+rVV10 in VASP. The learned potential PET-MAD ranked its faces and endings, and with D3 chose the arrangement, and but for magnetic metals and some other magnets set the film's thinning and inner displacements and each slab's far face, which DFT holds as they are. r²SCAN+rVV10 in our DFT code (PAW, 480 eV, dipole correction) relaxed up to 6 Å on each side of the interface, and the same atoms of each slab alone, for up to three pairs of endings. The values are those of the pair with the highest work of separation less the cost of its two cuts, which is the potential's less what the bare slabs gain in DFT. Band edges are those of the unstrained bulk crystals in HSE06, plus any spin–orbit shift from r²SCAN in VASP, lined up by the atoms' potentials in each slab's middle, and followed to the interface along any field there.", "check_against_measurements": {"summary": "The barriers were compared with published measurements on 249 pairs, whatever face was measured and with a pair's two barriers related by its measured gap, and were 0.45 eV off for electrons and 0.53 for holes (root mean square), with the largest misses on wide gaps. Their differences between two substrates under one metal beat predicting none, though for electrons only narrowly without the gaps of over 5 eV, but those between two metals on one substrate didn't: they were 0.44 eV off against 0.38, though 70% of those measured at 0.2 eV or more had the right sign. The works were compared with those of 62 pairs, mostly from liquid drops on ceramics or glass and then raised by 28% (the median by which the solid metals' calculated surface energies exceed their liquids' measured surface tensions), and were 0.76 J/m² too high on average, most of all on nitrides, SiC and diamond, and their differences were worse than predicting none (1.04 against 0.54 J/m²). The dipole is unchecked. Where two metals' barriers were calculated to differ by 0.65 eV or more, the measured difference was typically a third of that, so a ranking of metals is the calculation's, and may not hold in real contacts. The 25 electron barriers that were calculated at 0.6 eV or less, with 1.5 eV or more for holes, were 0.5 eV too low on average. About a fifth of the library was added after this comparison: most of its magnets, ordered alloys and semimetals, every crystal of over 24 atoms, and those with Pr, Nd or a noble gas. Eleven electron barriers with those metals, seven of them Cr's, were then 0.77 eV off, or 0.43 without Cr on BN, which was 2.2 eV too low. Three more were stopped unfinished.", "properties": {"electron barrier": {"bar": "missed, with an error in a change of substrate of 0.63 eV, against a bar of 0.40 and 1.31 for predicting no change", "least_change_taken_as_resolved": "0.65 eV"}, "hole barrier": {"bar": "missed, with an error in a change of substrate of 0.80 eV, against a bar of 0.40 and 1.71 for predicting no change", "least_change_taken_as_resolved": "0.8 eV"}}, "failed": {"a barrier's change between two metals on one substrate": "an error of 0.44 eV, against a bar of 0.40 and 0.38 for predicting no change", "work of separation": "an error in a change of 1.04 J/m², against a bar of 0.45 and 0.54 for predicting no change"}}, "known_limit": "Against measurements of liquid metals on crystals with a gap, this method's works of separation did worse than predicting no change. They are those of ideal, clean faces, and can be many times the measured ones, above all on diamond, SiC and nitrides.", "warnings": ["Only those faces of In₄Sn₃O₁₂ that have small cells were tried, so it may have one of lower energy.", "In₄Sn₃O₁₂ is an ordered cell, which stands for a crystal whose mixed atoms are usually disordered.", "Nothing tests how far the two crystals would react in time, or whether this interface could be grown. Other faces, endings or oxygen contents can give very different values."], "caution": "Some of these results are doubtful; see the notes after them.", "substrate": {"formula": "In4Sn3O12", "space_group": "P-1", "lattice_lengths_A": [6.178, 6.266, 12.492], "face": "(001)", "cells_in_the_ending": 1, "outer_planes_before_relaxing": "SnO₂, InO at 0.6 Å, O at 1.4 Å, InO at 1.9 Å", "on_the_relaxed_bare_face": "each element's outermost atom lies at a depth of 0.0 Å for O, 0.5 Å for Sn and 1.0 Å for In", "hse06_gap_eV": 2.78, "r2scan_rvv10_gap_without_spin_orbit_coupling_eV": 1.78, "spin_orbit_coupling_included": true, "bare_ionisation_energy_eV": 8.17, "bare_electron_affinity_eV": 5.39}, "film": {"formula": "Ta", "space_group": "Im-3m", "lattice_lengths_A": [3.294, 3.294, 3.294], "face": "(111)", "cells_in_the_ending": 1, "outer_planes_before_relaxing": "Ta, Ta at 1.0 Å, Ta at 1.9 Å, Ta at 2.9 Å", "note": "The lattice lengths are the unstrained crystal's, and the bare levels the strained film's.", "bare_work_function_eV": 4.01}, "fit": "4 cells of Ta(111) on 2 of In₄Sn₃O₁₂(001), with [1-21] along [110], in 76.4 Å² and 204 atoms; the film is strained by +2.0% and −0.4% in the plane and −0.7% along its normal", "values": {"electron_barrier_eV": -0.39, "hole_barrier_eV": 3.17, "work_of_separation_J_per_m2": 4.21, "shortest_distance_across_A": 1.96, "interface_dipole_eV": -0.99}, "standard_errors": {"electron_barrier_eV": 0.39, "hole_barrier_eV": 0.39, "interface_dipole_eV": 0.39}, "definitions": {"electron_barrier_eV": "The substrate's conduction edge less the Fermi level.", "hole_barrier_eV": "The Fermi level less the substrate's valence edge.", "work_of_separation_J_per_m2": "The energy to part the interface into two relaxed slabs, with the film still strained.", "shortest_distance_across_A": "The shortest distance between an atom of the substrate and one of the film.", "interface_dipole_eV": "How far joining raises the film's levels against the substrate's, from where a common vacuum level puts them.", "standard_errors": "Rough allowances for tied endings, a field in a slab, charge in r²SCAN's bands or a semimetal's gap on the k-mesh. They aren't statistical, and leave out the method's own error."}, "search": ["the learned potential PET-MAD, with D3's dispersion, relaxed 48 placings of 3 pairs of endings, and has a work of separation of 4.24 J/m² for this one", "In₄Sn₃O₁₂ ends, before relaxing and in one cell of its face, in SnO₂, InO at 0.6 Å, O at 1.4 Å, InO at 1.9 Å"], "other_endings": ["in the same DFT with In₄Sn₃O₁₂ ending in InO₂, SnO at 0.7 Å, O at 1.5 Å, InO at 1.9 Å, which ranks 0.22 J/m² behind: electron barrier −0.54 eV, hole barrier 3.32 eV, dipole −0.94 eV and work of separation 4.13 J/m², with a bare ionisation energy of 8.27 eV for In₄Sn₃O₁₂ and Ta–O nearest across (its joined cell's furthest atom, of O, moved 2.00 Å; less sure, for charge in r²SCAN's own bands, a negative barrier, a rearranged joined cell and the start of a reaction or of mixing)", "in the same DFT with In₄Sn₃O₁₂ ending in InO, O at 0.5 Å, SnO at 1.3 Å, InO₂ at 1.9 Å (the cut goes through a plane of InO₂, and leaves it partly filled, with InO), which ranks 1.10 J/m² behind: electron barrier −0.54 eV, hole barrier 3.32 eV, dipole −1.18 eV and work of separation 3.23 J/m², with a bare ionisation energy of 8.50 eV for In₄Sn₃O₁₂ and Ta–O nearest across (its joined cell's furthest atom, of In, moved 0.91 Å; less sure, for charge in r²SCAN's own bands, a negative barrier and the start of a reaction or of mixing)"], "bonding": "shortest distance across 1.96 Å (Ta–O, the film's atom first); contacts within 1.17 times their covalent radii and 0.7 Å of both atoms' shortest: Ta–O 19.6 per nm² at 1.96–2.33 Å, Ta–Sn 2.6 per nm² at 2.68–2.89 Å", "structure": {"cell_A": [[5.167, 6.184, 0.0], [-7.189, 6.184, 0.0], [0.0, 0.0, 50.4]], "symbols": "O O Sn O In O In O O Sn O O In O O Sn In O O O O In Sn O O In O O Sn O O In O In O Sn O O O O Sn O In O In O O Sn O O In O O Sn In O O O O In Sn O O In O O Sn O O In O In O Sn O O O O Sn O In O In O O Sn O O In O O Sn In O O O O In Sn O O In O O Sn O O In O In O Sn O O O O Sn O In O In O O Sn O O In O O Sn In O O O O In Sn O O In O O Sn O O In O In O Sn O O Ta Ta Ta Ta Ta Ta Ta Ta Ta Ta Ta Ta Ta Ta Ta Ta Ta Ta Ta Ta Ta Ta Ta Ta Ta Ta Ta Ta Ta Ta Ta Ta Ta Ta Ta Ta Ta Ta Ta Ta Ta Ta Ta Ta Ta Ta Ta Ta Ta Ta Ta Ta", "substrate_atoms": 152, "positions_from_the_learned_potential_A": [[-4.3, 7.82, 7.55], [-6.97, 6.44, 7.41], [-2.45, 7.24, 7.95], [-2.19, 9.36, 8.15], [2.94, 3.55, 8.45], [2.59, 5.56, 8.75], [-5.6, 6.72, 8.99], [1.41, 2.68, 9.55], [-1.89, 7.4, 9.92], [-0.46, 3.22, 10.08], [-0.2, 5.2, 10.32], [-3.47, 9.8, 10.64], [3.41, 5.78, 10.9], [-4.55, 7.0, 11.08], [0.32, 3.02, 11.97], [-4.8, 8.83, 11.96], [0.4, 5.58, 12.4], [2.31, 4.69, 12.61], [-1.66, 6.21, 12.61], [-5.54, 7.51, 13.51], [-3.33, 9.03, 13.51], [-1.44, 8.13, 13.69], [3.76, 4.86, 14.17], [-0.33, 4.61, 14.22], [-2.72, 6.71, 14.98], [-4.57, 7.95, 15.29], [2.43, 3.97, 15.48], [0.27, 2.34, 15.73], [0.49, 4.35, 16.11], [-5.32, 6.32, 16.55], [-2.43, 11.01, 16.62], [-1.69, 6.97, 16.88], [-3.55, 8.16, 17.19], [-3.77, 10.1, 17.96], [1.24, 4.09, 18.03], [-4.7, 6.85, 18.47], [0.48, 1.33, 18.58], [3.3, 6.0, 18.62], [-2.24, 10.14, 19.57], [-4.58, 8.62, 19.62], [0.6, 3.1, 19.72], [0.83, 5.86, 20.17], [4.83, 6.03, 20.23], [-1.57, 7.97, 21.0], [-3.43, 9.17, 21.31], [3.49, 5.13, 21.58], [1.21, 3.63, 21.65], [1.58, 5.61, 22.09], [-4.37, 7.62, 22.47], [-0.35, 5.98, 22.71], [0.46, 2.0, 22.9], [-2.39, 9.42, 23.22], [2.4, 5.34, 23.97], [-2.7, 11.27, 24.03], [-3.68, 8.0, 24.51], [-1.79, 7.1, 24.69], [1.43, 2.44, 24.69], [-3.45, 9.92, 25.61], [-0.26, 5.27, 25.67], [1.66, 4.36, 25.73], [0.66, 1.1, 26.2], [-4.41, 7.1, 26.33], [0.42, 2.96, 27.05], [-2.47, 10.38, 27.39], [-1.61, 6.38, 27.76], [2.36, 4.77, 27.8], [-3.65, 6.8, 28.17], [-3.39, 8.84, 28.75], [-5.61, 7.23, 28.68], [1.54, 3.19, 28.9], [-0.21, 4.3, 29.46], [-6.48, 6.35, 30.28], [-3.18, 6.49, 30.13], [-2.64, 9.47, 30.73], [1.61, 5.24, 31.89], [1.24, 2.83, 31.03], [1.88, 7.82, 7.55], [-0.79, 6.44, 7.41], [3.73, 7.24, 7.95], [-1.18, 3.17, 8.15], [-3.24, 3.55, 8.45], [-3.58, 5.56, 8.75], [0.57, 6.72, 8.99], [0.4, 8.86, 9.55], [-0.88, 1.22, 9.92], [-1.47, 9.4, 10.08], [-1.21, 11.39, 10.32], [-2.46, 3.62, 10.64], [-2.76, 5.78, 10.9], [1.63, 7.0, 11.08], [-0.69, 9.2, 11.97], [1.38, 8.83, 11.96], [-5.78, 5.58, 12.4], [-3.87, 4.69, 12.61], [4.52, 6.21, 12.61], [0.64, 7.51, 13.51], [-2.32, 2.85, 13.51], [-0.43, 1.95, 13.69], [-2.41, 4.86, 14.17], [-1.34, 10.79, 14.22], [3.46, 6.71, 14.98], [1.61, 7.95, 15.29], [-3.75, 3.97, 15.48], [-0.74, 8.52, 15.73], [-0.52, 10.53, 16.11], [0.86, 6.32, 16.55], [-1.42, 4.83, 16.62], [-0.68, 0.78, 16.88], [2.63, 8.16, 17.19], [-2.76, 3.92, 17.96], [0.23, 10.27, 18.03], [1.47, 6.85, 18.47], [-0.53, 7.51, 18.58], [-2.87, 6.0, 18.62], [-1.23, 3.95, 19.57], [1.6, 8.62, 19.62], [-0.41, 9.29, 19.72], [-5.35, 5.86, 20.17], [-1.34, 6.03, 20.23], [-0.55, 1.79, 21.0], [-2.42, 2.99, 21.31], [-2.69, 5.13, 21.58], [0.2, 9.81, 21.65], [-4.6, 5.61, 22.09], [1.81, 7.62, 22.47], [-6.53, 5.98, 22.71], [-0.55, 8.18, 22.9], [-1.38, 3.24, 23.22], [-3.78, 5.34, 23.97], [-1.69, 5.09, 24.03], [2.5, 8.0, 24.51], [-0.78, 0.92, 24.69], [0.42, 8.62, 24.69], [-2.43, 3.73, 25.61], [-1.21, 11.43, 25.6], [-4.5, 4.35, 25.72], [-0.34, 7.3, 26.2], [1.72, 7.05, 26.32], [-0.65, 9.09, 27.13], [-1.38, 4.15, 27.37], [4.49, 6.35, 27.44], [-3.82, 4.79, 27.77], [2.62, 6.75, 28.13], [-2.09, 2.51, 28.55], [0.79, 7.25, 28.92], [0.46, 9.45, 28.96], [-1.44, 10.49, 29.37], [-0.81, 6.27, 29.85], [3.58, 6.35, 30.0], [-2.42, 2.89, 30.55], [-4.24, 4.84, 32.06], [-1.08, 8.06, 31.08], [0.29, 8.71, 42.99], [1.23, 6.15, 42.25], [-1.43, 6.67, 41.52], [-4.09, 7.18, 40.41], [1.23, 6.16, 39.52], [-1.43, 6.67, 38.57], [0.3, 8.74, 37.61], [1.24, 6.15, 36.67], [-1.4, 6.66, 35.71], [0.27, 8.79, 34.75], [1.18, 6.17, 33.71], [-1.37, 6.74, 32.85], [0.31, 9.11, 32.05], [3.89, 5.62, 42.99], [-2.37, 9.24, 42.25], [2.16, 3.58, 41.52], [-0.49, 4.09, 40.41], [-2.36, 9.25, 39.52], [2.17, 3.58, 38.57], [3.89, 5.65, 37.61], [-2.36, 9.26, 36.69], [2.18, 3.58, 35.69], [3.84, 5.7, 34.79], [-2.37, 9.26, 33.9], [2.29, 3.4, 32.78], [3.52, 5.93, 31.88], [-0.49, 4.07, 42.99], [0.44, 1.51, 42.25], [-2.22, 2.03, 41.52], [0.29, 8.73, 40.41], [0.45, 1.52, 39.52], [-2.21, 2.04, 38.57], [-0.49, 4.1, 37.61], [0.45, 1.54, 36.68], [-2.22, 2.08, 35.82], [-0.44, 4.1, 34.69], [0.44, 1.55, 33.82], [-2.18, 2.15, 33.12], [-0.21, 4.11, 31.75], [-4.09, 7.16, 42.99], [-3.15, 4.6, 42.25], [-5.81, 5.12, 41.52], [3.89, 5.64, 40.41], [-3.15, 4.61, 39.52], [-5.81, 5.13, 38.57], [-4.08, 7.2, 37.61], [-3.15, 4.64, 36.71], [-5.83, 5.17, 35.74], [-4.07, 7.21, 34.77], [-3.14, 4.71, 33.83], [-6.1, 5.25, 32.95], [-3.9, 6.84, 31.92]], "relaxed_positions_A": [[-4.3, 7.82, 7.55], [-6.97, 6.44, 7.41], [-2.45, 7.24, 7.95], [-2.19, 9.36, 8.15], [2.94, 3.55, 8.45], [2.59, 5.56, 8.75], [-5.6, 6.72, 8.99], [1.41, 2.68, 9.55], [-1.89, 7.4, 9.92], [-0.46, 3.22, 10.08], [-0.2, 5.2, 10.32], [-3.47, 9.8, 10.64], [3.41, 5.78, 10.9], [-4.55, 7.0, 11.08], [0.32, 3.02, 11.97], [-4.8, 8.83, 11.96], [0.4, 5.58, 12.4], [2.31, 4.69, 12.61], [-1.66, 6.21, 12.61], [-5.54, 7.51, 13.51], [-3.33, 9.03, 13.51], [-1.44, 8.13, 13.69], [3.76, 4.86, 14.17], [-0.33, 4.61, 14.22], [-2.72, 6.71, 14.98], [-4.57, 7.95, 15.29], [2.43, 3.97, 15.48], [0.27, 2.34, 15.73], [0.49, 4.35, 16.11], [-5.32, 6.32, 16.55], [-2.43, 11.01, 16.62], [-1.69, 6.97, 16.88], [-3.55, 8.16, 17.19], [-3.77, 10.1, 17.96], [1.24, 4.09, 18.03], [-4.7, 6.85, 18.47], [0.48, 1.33, 18.58], [3.3, 6.0, 18.62], [-2.24, 10.14, 19.57], [-4.58, 8.62, 19.62], [0.6, 3.1, 19.72], [0.83, 5.86, 20.17], [4.83, 6.03, 20.23], [-1.57, 7.97, 21.0], [-3.43, 9.17, 21.31], [3.49, 5.13, 21.58], [1.21, 3.63, 21.65], [1.58, 5.61, 22.09], [-4.37, 7.62, 22.47], [-0.35, 5.98, 22.71], [0.46, 2.0, 22.9], [-2.39, 9.42, 23.22], [2.4, 5.34, 23.97], [-2.7, 11.27, 24.03], [-3.68, 8.0, 24.51], [-1.79, 7.1, 24.69], [1.43, 2.44, 24.69], [-3.45, 9.93, 25.58], [-0.25, 5.26, 25.62], [1.66, 4.35, 25.75], [0.66, 1.06, 26.23], [-4.43, 6.98, 26.25], [0.42, 2.93, 27.05], [-2.48, 10.33, 27.41], [-1.6, 6.35, 27.71], [2.27, 4.79, 27.81], [-3.64, 6.8, 28.13], [-3.5, 8.79, 28.46], [-5.64, 7.18, 28.61], [1.6, 3.15, 28.93], [-0.26, 4.17, 29.5], [-6.49, 6.32, 30.24], [-3.11, 6.57, 30.1], [-2.48, 9.68, 31.08], [1.64, 5.4, 31.97], [1.38, 2.95, 31.13], [1.88, 7.82, 7.55], [-0.79, 6.44, 7.41], [3.73, 7.24, 7.95], [-1.18, 3.17, 8.15], [-3.24, 3.55, 8.45], [-3.58, 5.56, 8.75], [0.57, 6.72, 8.99], [0.4, 8.86, 9.55], [-0.88, 1.22, 9.92], [-1.47, 9.4, 10.08], [-1.21, 11.39, 10.32], [-2.46, 3.62, 10.64], [-2.76, 5.78, 10.9], [1.63, 7.0, 11.08], [-0.69, 9.2, 11.97], [1.38, 8.83, 11.96], [-5.78, 5.58, 12.4], [-3.87, 4.69, 12.61], [4.52, 6.21, 12.61], [0.64, 7.51, 13.51], [-2.32, 2.85, 13.51], [-0.43, 1.95, 13.69], [-2.41, 4.86, 14.17], [-1.34, 10.79, 14.22], [3.46, 6.71, 14.98], [1.61, 7.95, 15.29], [-3.75, 3.97, 15.48], [-0.74, 8.52, 15.73], [-0.52, 10.53, 16.11], [0.86, 6.32, 16.55], [-1.42, 4.83, 16.62], [-0.68, 0.78, 16.88], [2.63, 8.16, 17.19], [-2.76, 3.92, 17.96], [0.23, 10.27, 18.03], [1.47, 6.85, 18.47], [-0.53, 7.51, 18.58], [-2.87, 6.0, 18.62], [-1.23, 3.95, 19.57], [1.6, 8.62, 19.62], [-0.41, 9.29, 19.72], [-5.35, 5.86, 20.17], [-1.34, 6.03, 20.23], [-0.55, 1.79, 21.0], [-2.42, 2.99, 21.31], [-2.69, 5.13, 21.58], [0.2, 9.81, 21.65], [-4.6, 5.61, 22.09], [1.81, 7.62, 22.47], [-6.53, 5.98, 22.71], [-0.55, 8.18, 22.9], [-1.38, 3.24, 23.22], [-3.78, 5.34, 23.97], [-1.69, 5.09, 24.03], [2.5, 8.0, 24.51], [-0.78, 0.92, 24.69], [0.42, 8.62, 24.69], [-2.43, 3.74, 25.59], [-1.23, 11.41, 25.56], [-4.51, 4.37, 25.76], [-0.33, 7.28, 26.23], [1.72, 7.03, 26.29], [-0.62, 9.09, 27.11], [-1.36, 4.14, 27.37], [4.45, 6.31, 27.42], [-3.82, 4.79, 27.79], [2.59, 6.74, 28.12], [-2.22, 2.54, 28.47], [0.72, 7.2, 28.84], [0.47, 9.42, 28.97], [-1.45, 10.48, 29.36], [-0.84, 6.22, 29.87], [3.54, 6.51, 30.01], [-2.23, 2.78, 30.52], [-4.16, 4.99, 32.03], [-0.78, 7.99, 31.16], [0.36, 8.88, 43.0], [1.3, 6.32, 42.26], [-1.36, 6.84, 41.53], [-4.02, 7.36, 40.42], [1.3, 6.33, 39.53], [-1.36, 6.85, 38.58], [0.37, 8.92, 37.63], [1.27, 6.32, 36.73], [-1.37, 6.8, 35.76], [0.31, 8.92, 34.79], [1.26, 6.3, 33.82], [-1.26, 6.9, 32.91], [0.48, 9.22, 32.02], [3.95, 5.79, 43.0], [-2.3, 9.41, 42.26], [2.23, 3.75, 41.53], [-0.42, 4.26, 40.42], [-2.29, 9.42, 39.53], [2.24, 3.76, 38.58], [3.96, 5.82, 37.63], [-2.31, 9.43, 36.73], [2.2, 3.76, 35.78], [3.93, 5.84, 34.82], [-2.29, 9.41, 33.95], [2.36, 3.57, 32.91], [3.54, 6.07, 31.93], [-0.43, 4.25, 43.0], [0.51, 1.68, 42.26], [-2.15, 2.2, 41.53], [0.36, 8.9, 40.42], [0.51, 1.7, 39.53], [-2.14, 2.21, 38.58], [-0.42, 4.28, 37.63], [0.52, 1.7, 36.73], [-2.19, 2.22, 35.86], [-0.4, 4.24, 34.73], [0.5, 1.69, 33.88], [-2.11, 2.33, 33.16], [-0.09, 4.17, 31.83], [-4.02, 7.34, 43.0], [-3.08, 4.78, 42.26], [-5.74, 5.3, 41.53], [3.96, 5.81, 40.42], [-3.08, 4.79, 39.53], [-5.74, 5.3, 38.58], [-4.01, 7.37, 37.63], [-3.11, 4.79, 36.73], [-5.77, 5.31, 35.79], [-4.04, 7.38, 34.75], [-3.12, 4.85, 33.85], [-6.03, 5.38, 32.96], [-3.79, 6.99, 31.9]], "largest_force_eV_per_A": 0.056}, "notes_on_the_results": {"warnings": ["The Fermi level has reached r²SCAN's own conduction band, whose carriers hold it back, so the barriers are less sure. The edges are read just behind the relaxed atoms.", "A negative barrier's size isn't reliable, since the edges were corrected after the charge had settled, and the k-mesh misses the band's extremum. It means that there is little or no barrier, and that the other is about the gap.", "The joined cell has rearranged, moving an atom of O in In₄Sn₃O₁₂ by 2.3 Å, and another search could end elsewhere.", "The crystals have begun to react or mix, and the values include that. These atoms have lost at least half of their shortest bonds to their own crystal, and are bonded to the other: 1 Sn of In₄Sn₃O₁₂ (from O to Ta), 1 O of In₄Sn₃O₁₂ (from Sn to Ta) and 2 O of In₄Sn₃O₁₂ (from In to Ta)."]}, "run_times": ["structure search with the learned potential PET-MAD and D3 (204 atoms): 791 s on 16 vCPUs (Intel Xeon).", "r²SCAN+rVV10 potentials and edges of a bulk crystal in our DFT code (38 atoms): 14 s on 16 vCPUs (AMD EPYC).", "HSE06 band edges of a bulk crystal in our DFT code (38 atoms): 17 s on 60 vCPUs (AMD EPYC).", "r²SCAN+rVV10 relaxation of a slab in our DFT code, 8 runs (52 to 204 atoms): 38 to 1,413 s each on 16 vCPUs (AMD EPYC, Intel Xeon).", "r²SCAN+rVV10 single point of a slab in our DFT code, 3 runs (204 atoms): 222 to 392 s each on 60 vCPUs (AMD EPYC, Intel Xeon).", "r²SCAN+rVV10 single point of a slab in our DFT code, 4 runs (52 to 152 atoms): 22 to 295 s each on 16 vCPUs (AMD EPYC, Intel Xeon)."]}